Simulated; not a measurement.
{"formula": "FrCr3Se3", "space_group": "P6_3/m", "property": "magnetic ground state among collinear orders", "method": {"name": "r²SCAN", "program": "dft", "known_error": "On insulators without a U in our tests, it told rightly whether a magnet has a net moment or is an antiferromagnet in 124 of 135, missed measured ordered moments by 0.4 μB on average, and gave an order to 9 of 22 that really have none."}, "notes": ["The moments are spins alone, and a site's is that within a sphere whose radius is about 0.4 of its atom's shortest bond.", "The values with spin–orbit coupling rest on a further run, with no atom moved and the spins started along c. All the others leave it out.", "Nearly all the compounds of Fr from which the hull is built are copies of like elements' compounds, so a missing competing phase is likelier than usual."], "caution": "Some of these results are doubtful; see the notes after them.", "structure": {"cell": {"a": 9.784, "c": 4.548}, "sites": [["Fr", "2c", "1/3", "2/3", 0.25], ["Cr", "6h", 0.0286, 0.1908, 0.25], ["Se", "6h", 0.3201, 0.2713, 0.25]], "relaxed_in": "r²SCAN", "starting_structure": "a guess, made by putting other elements into another crystal's structure, with its cell estimated from like compounds, by learned potentials and a fit to DFT's volumes"}, "values": {"magnetic_order": "antiferromagnetic", "kind_of_order_is_decided_in_this_method": true, "net_moment_μB_per_formula_unit": 0.0, "site_moments_μB": {"Cr": [3.25, -3.25]}, "with_spin_orbit": {"sizes_of_spin_moments_μB": {"Cr": 3.25}}, "without_it_on_the_same_k_points": {"sizes_of_spin_moments_μB": {"Cr": 3.25}}, "list_of_orders": [{"order": "the ground state's order (spins opposed in all of the Cr–Cr pairs at 2.85 Å and all at 6.85 Å)", "energy_meV_per_magnetic_atom": -325}, {"order": "spins opposed in all of the Cr–Cr pairs at 2.85 Å and 1/3 at 6.85 Å", "energy_meV_per_magnetic_atom": -324}, {"order": "spins opposed in 2/3 of the Cr–Cr pairs at 2.85 Å and none at 6.85 Å", "energy_meV_per_magnetic_atom": -311}, {"order": "spins opposed in 1/3 of the Cr–Cr pairs at 2.85 Å and all at 6.85 Å", "energy_meV_per_magnetic_atom": -145}, {"order": "parallel spins", "energy_meV_per_magnetic_atom": 0}]}, "ground_state": {"method": "r²SCAN", "program": "dft", "energy_above_hull_meV_per_atom": 0}, "notes_on_the_results": {"notes": ["By their coarse meshes of k-points, the list's energies can be several meV off.", "Spins are opposed in all of the Cr–Cr pairs at 2.87 Å and in none at 3.02 Å. The spins form alternating (001) layers, 2.3 Å apart.", "This is the lowest state found from 33 collinear starts. The list's distances and energies, per Cr, are from rougher runs with fewer k-points, on one structure close to the final one. With the two compared states relaxed and with the full k-points, this state lies 289 meV per Cr below parallel spins. The list leaves out further states, from −93 up. In the list, the states at −311, −145 and 0 are metals.", "Parallel spins stay a metal, where this order has a gap. They may have missed a filling of the orbitals that would give them one too, so the difference between the two may not be a coupling of the spins.", "Parallel spins gain 149 meV per Cr over the state without moments, to which they first led, when they are relaxed from the opposed order's symmetrised structure and larger moments. That shifts atoms by up to 0.40 Å, and the gain includes any tilts or other moves that come with it. The comparison of the orders is with that state.", "Without a U, the gap in r²SCAN of a compound with moments on an open d shell can be several times too narrow."]}}